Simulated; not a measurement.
{"series": "Adsorption of the hydrides of C, N, O and F on chlorinated rutile TiO₂(110), with 2.6 terminal Cl and 2.6 bridging Cl per nm²", "what_changes": "the element", "about": "These values are gathered from the members' own records, and the series may have further members that aren't given here. A pair of members is compared in the methods that have both. The methods disagree on it if two put it in opposite orders, each by more than any stated margin, and it's otherwise too close to tell if one is within that margin. Signs are counted likewise. A percentage is null where the mean size is within the margin. Agreement between methods doesn't show that they're right.", "quantities": [{"quantity": "adsorption energy, in eV", "methods_and_checks": ["Plane-wave PAW DFT, with one adsorbate in a periodic slab's cell. A learned potential proposed the poses, r²SCAN+rVV10 relaxed the best, and the other functionals took its lowest structure, which they relaxed again on metals and left as it was elsewhere, so another form may be lower in them. Each value is for the lowest structure found in which the adsorbate stays whole, counted from the clean slab and the free adsorbate, and is negative for binding. A member that reacted in every start, or in effect in its lowest structure, is missing. Reactions weren't searched for and no barrier was calculated, so a member with no remark on a lower product may be only metastable too. Members can also differ in their cell, as each one's coverage shows, and unlike surfaces in their slab's thickness and in how fully they're ended."], "members": [{"member": "CH4", "note": "0.9 per nm²; H partly bonded to the surface's Ti at 2.51 Å; its class is unchecked against measurements", "r²SCAN+rVV10": -0.32, "rev-vdW-DF2": -0.24, "RPBE-D3": -0.3, "HSE06-D3": -0.34, "ωB97M-V": -0.35}, {"member": "NH3", "note": "0.9 per nm²; N bonded to the surface's Ti at 2.20 Å, hydrogen-bonded; its class is unchecked against measurements", "r²SCAN+rVV10": -1.61, "rev-vdW-DF2": -1.43, "RPBE-D3": -1.4, "HSE06-D3": -1.63, "ωB97M-V": -1.65}, {"member": "H2O", "note": "0.9 per nm²; O bonded to the surface's Ti at 2.15 Å, hydrogen-bonded; its class is unchecked against measurements", "r²SCAN+rVV10": -1.34, "rev-vdW-DF2": -1.14, "RPBE-D3": -1.02, "HSE06-D3": -1.28, "ωB97M-V": -1.32}, {"member": "HF", "note": "0.9 per nm²; F bonded to the surface's Ti at 2.09 Å, hydrogen-bonded; its class is unchecked against measurements", "r²SCAN+rVV10": -1.0, "rev-vdW-DF2": -0.79, "RPBE-D3": -0.57, "HSE06-D3": -0.84, "ωB97M-V": -0.88}], "agreement": {"margin": 0.05, "all methods": {"on_each_member's_sign": {"agree": 4, "disagree": 0}, "on_each_pair's_order": {"agree": 6, "disagree": 0}}, "rev-vdW-DF2 against r²SCAN+rVV10": {"on_each_member's_sign": {"agree": 4, "disagree": 0}, "on_each_pair's_order": {"agree": 6, "disagree": 0}, "mean_difference": 0.168, "mean_absolute_difference_as_percent_of_the_mean_size": 15.7, "mean_absolute_difference_in_changes_between_members_as_percent_of_their_mean_size": 9.7}, "RPBE-D3 against r²SCAN+rVV10": {"on_each_member's_sign": {"agree": 4, "disagree": 0}, "on_each_pair's_order": {"agree": 6, "disagree": 0}, "mean_difference": 0.245, "mean_absolute_difference_as_percent_of_the_mean_size": 23.0, "mean_absolute_difference_in_changes_between_members_as_percent_of_their_mean_size": 31.8}, "HSE06-D3 against r²SCAN+rVV10": {"on_each_member's_sign": {"agree": 4, "disagree": 0}, "on_each_pair's_order": {"agree": 6, "disagree": 0}, "mean_difference": 0.045, "mean_absolute_difference_as_percent_of_the_mean_size": 6.1, "mean_absolute_difference_in_changes_between_members_as_percent_of_their_mean_size": 14.7}, "ωB97M-V against r²SCAN+rVV10": {"on_each_member's_sign": {"agree": 4, "disagree": 0}, "on_each_pair's_order": {"agree": 6, "disagree": 0}, "mean_difference": 0.0175, "mean_absolute_difference_as_percent_of_the_mean_size": 4.9, "mean_absolute_difference_in_changes_between_members_as_percent_of_their_mean_size": 12.6}}}]}